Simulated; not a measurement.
{"formula": "FrAg4Cl7", "space_group": "Immm", "property": "plasma frequency and Fermi velocity", "method": {"name": "r²SCAN+rVV10", "program": "The DFT code and BoltzTraP2 26.3.1", "known_error": "In our tests on 28 metals, its plasma frequencies missed the measured ones by 13% in the median and were mostly too high, most of all in the magnets Fe and FeSn, at 1.7 and 2.6 times the measured."}, "notes": ["BoltzTraP2 interpolated the bands from 322 irreducible k-points. The sums over the Fermi surface are at 300 K, without spin–orbit coupling. The plasma frequency is Drude's, unscreened. All electrons are taken to have one mean free path λ, which isn't calculated. Correlations that make electrons heavier are left out.", "These are the figures of the magnetic order that is given, and can change much with that order.", "The remaining notes are on the crystal's structure and ground state.", "Nearly all the compounds of Fr from which the hull is built are copies of like elements' compounds, so a missing competing phase is likelier than usual.", "Without a U, r²SCAN+rVV10 can turn an insulating oxide or halide with moments into a metal.", "r²SCAN+rVV10 can give a metal moments that are too large, or that the real one lacks, and can choose the wrong order."], "caution": "The crystal's structure or ground state is in some doubt; see the notes after the results.", "values": {"plasma_frequency_eV": 2.14, "rms_fermi_velocity_1e5_m_per_s": 2.82, "resistivity_times_mean_free_path_1e-16_ohm_m2": 34.0, "lowest_plasma_frequency_eV": 0.34, "highest_plasma_frequency_eV": 3.21, "resistivity_times_mean_free_path_along_best_axis_1e-16_ohm_m2": 16.6, "resistivity_times_mean_free_path_along_worst_axis_1e-16_ohm_m2": 842, "spin_polarisation_of_current_percent": -39}, "structure": {"cell": {"a": 5.266, "b": 5.59, "c": 20.183}, "sites": [["Fr", "2a", 0, 0, 0], ["Ag", "4i", 0, 0, 0.3785], ["Ag", "4j", 0.5, 0, 0.2486], ["Cl", "2c", 0.5, 0.5, 0], ["Cl", "4i", 0, 0, 0.2521], ["Cl", "4j", 0.5, 0, 0.1239], ["Cl", "4j", 0.5, 0, 0.3754]], "relaxed_in": "r²SCAN+rVV10", "starting_structure": "a guess, made by putting other elements into another crystal's structure, with its cell estimated from like compounds, by learned potentials and a fit to DFT's volumes"}, "ground_state": {"method": "r²SCAN+rVV10", "program": "dft", "energy_above_hull_meV_per_atom": 11, "magnetic_order": "ferromagnetic", "kind_of_order_is_decided_in_this_method": false}, "notes_on_the_results": {"notes": ["The plasma frequency is 3.21 eV along a, 1.83 along b and 0.34 along c, with a root mean square of 2.14.", "The resistivity times λ is 16.6 × 10⁻¹⁶ Ω m² along a, 37.1 along b and 842 along c, with a harmonic mean of 34.0.", "The mean plasma frequency is 1.18 eV for the majority spin and 1.79 eV for the minority spin, which add in squares. In these sums the two spins have 0.26 and 0.28 states per eV and atom, with root-mean-square velocities of 2.25 and 3.27 × 10⁵ m/s. With one relaxation time, the current's spin polarisation is 39%, in favour of the minority spin.", "The remaining notes are on the crystal's structure and ground state.", "The magnetic order is undecided, since the lowest states are too close to rank with confidence."]}, "run_times": {"this_property": ["r²SCAN+rVV10 single point with band energies, 5 runs (12 atoms, 320 k-points, spin-polarised): from 82 s (bands at 322 k-points) to 2.7 min (bands at 320 k-points) on 16 vCPUs, summing to 9.5 min.", "BoltzTraP2, band interpolation and Boltzmann transport, 3 runs (12 atoms, 14 bands): from 4 s (50 irreducible k-points) to 4 s (322 irreducible k-points) on 4 vCPUs (AMD EPYC), summing to 12 s.", "Together these used 2.5 vCPU-hours."]}}